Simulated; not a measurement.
{"formula": "LaVSn3", "space_group": "P6_3/mmc", "property": "plasma frequency and Fermi velocity", "method": {"name": "r²SCAN", "program": "The DFT code and BoltzTraP2 26.3.1", "known_error": "In our tests on 28 metals, its plasma frequencies missed the measured ones by 13% in the median and were mostly too high, most of all in the magnets Fe and FeSn, at 1.7 and 2.6 times the measured."}, "notes": ["BoltzTraP2 interpolated the bands from 740 irreducible k-points. The sums over the Fermi surface are at 300 K, without spin–orbit coupling. The plasma frequency is Drude's, unscreened. All electrons are taken to have one mean free path λ, which isn't calculated. Correlations that make electrons heavier are left out.", "These are the figures of the magnetic order that is given, and can change much with that order.", "The remaining notes are on the crystal's structure and ground state.", "r²SCAN can give a metal moments that are too large, or that the real one lacks, and can choose the wrong order."], "caution": "Some of these results are doubtful; see the notes after them.", "structure": {"cell": {"a": 6.883, "c": 6.096}, "sites": [["La", "2c", "1/3", "2/3", 0.25], ["V", "2a", 0, 0, 0], ["Sn", "6h", 0.8085, 0.617, 0.25]], "relaxed_in": "r²SCAN", "starting_structure": "a guess, made by putting other elements into another crystal's structure, and relaxing or resizing it with learned potentials"}, "values": {"plasma_frequency_eV": 0.75, "rms_fermi_velocity_1e5_m_per_s": 3.07, "resistivity_times_mean_free_path_1e-16_ohm_m2": 299, "lowest_plasma_frequency_eV": 0.64, "highest_plasma_frequency_eV": 0.8, "resistivity_times_mean_free_path_along_best_axis_1e-16_ohm_m2": 254, "resistivity_times_mean_free_path_along_worst_axis_1e-16_ohm_m2": 467}, "ground_state": {"method": "r²SCAN", "program": "dft", "energy_above_hull_meV_per_atom": 33, "magnetic_order": "antiferromagnetic"}, "notes_on_the_results": {"notes": ["The plasma frequency is 0.80 eV in the ab plane and 0.64 along c, with a root mean square of 0.75. On their own k-mesh, these sums have 0.057 states per eV and atom at the Fermi level.", "The resistivity times λ is 254 × 10⁻¹⁶ Ω m² in the ab plane and 467 along c, with a harmonic mean of 299.", "In this method it has few carriers, whose number rests on a slight overlap of the bands, so these figures are only rough."]}, "run_times": {"this_property": ["r²SCAN single point with band energies, 7 runs (10 atoms, 392 k-points, spin-polarised): from 16 s (bands at 304 k-points) to 68 s (bands at 320 k-points) on 16 vCPUs, summing to 4.2 min.", "BoltzTraP2, band interpolation and Boltzmann transport, 4 runs (10 atoms, 10 bands): from 2 s (52 irreducible k-points) to 5 s (740 irreducible k-points) on 4 vCPUs (AMD EPYC), summing to 12 s.", "Together these used 69 vCPU-minutes."]}}